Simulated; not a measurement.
{"series": "Paramagnetic pairs with Ga on a site of Zn in wurtzite ZnO, at the charge +1", "what_changes": "its partner (a small v is a vacancy)", "about": "These values are gathered from the members' own records, and the series may have further members that aren't given here. A pair of members is compared in the methods that have both. The methods disagree on it if two put it in opposite orders, each by more than any stated margin, and it's otherwise too close to tell if one is within that margin. Signs are counted likewise. A percentage is null where the mean size is within the margin. Agreement between methods doesn't show that they're right.", "quantities": [{"quantity": "the principal hyperfine coupling of ¹⁷O, for the shell and along the axis where it's largest in HSE06, in MHz", "methods_and_checks": ["These are calculated by DFT in VASP, in HSE06, a dielectric-dependent PBE0, r²SCAN and PBEsol, all at HSE06's static structure, with no spin–orbit coupling. Even in the hybrids, a small isotropic part can be off by tens of per cent or more for that reason, as each record's tests on radicals show. Each cell has one k-point. For the same spin density a coupling goes as 1/S. Against measured couplings, HSE06's median error in size was 7% for nuclei other than transition-metal guests' own, which passed our check, and 39% for those, which missed it: d³ and d⁵ ions were too small, and the d⁷ and d⁸ ions of Co, Ni and Cu too large."], "members": [{"member": "Ag_Zn, S = 1/2", "HSE06": -124.0, "DD-PBE0": -122.0, "r²SCAN": -119.0, "PBEsol": -89.2}, {"member": "Cu_Zn, S = 1/2", "note": "the PAW file's error in its metal's a is large", "HSE06": -72.1, "DD-PBE0": -73.3, "r²SCAN": -87.4, "PBEsol": -76.8}, {"member": "N_O, S = 1/2", "HSE06": -27.6, "DD-PBE0": -27.5, "r²SCAN": -30.4, "PBEsol": -24.0}, {"member": "v_Zn, S = 1", "HSE06": -153.0, "DD-PBE0": -150.0, "r²SCAN": -120.0, "PBEsol": -65.9}], "agreement": {"margin": 1.0, "all methods": {"on_each_member's_sign": {"agree": 4, "disagree": 0}, "on_each_pair's_order": {"agree": 4, "disagree": 2}}, "DD-PBE0 against HSE06": {"on_each_member's_sign": {"agree": 4, "disagree": 0}, "on_each_pair's_order": {"agree": 6, "disagree": 0}, "mean_difference": 0.975, "mean_absolute_difference_as_percent_of_the_mean_size": 1.7, "mean_absolute_difference_in_changes_between_members_as_percent_of_their_mean_size": 3.4}, "r²SCAN against HSE06": {"on_each_member's_sign": {"agree": 4, "disagree": 0}, "on_each_pair's_order": {"agree": 5, "disagree": 0, "too_close_to_tell": 1}, "mean_difference": 4.97, "mean_absolute_difference_as_percent_of_the_mean_size": 14.9, "mean_absolute_difference_in_changes_between_members_as_percent_of_their_mean_size": 35.7}, "PBEsol against HSE06": {"on_each_member's_sign": {"agree": 4, "disagree": 0}, "on_each_pair's_order": {"agree": 4, "disagree": 2}, "mean_difference": 30.2, "mean_absolute_difference_as_percent_of_the_mean_size": 34.6, "mean_absolute_difference_in_changes_between_members_as_percent_of_their_mean_size": 71.6}}}, {"quantity": "the principal hyperfine coupling of ⁶⁷Zn, for the shell and along the axis where it's largest in HSE06, in MHz", "methods_and_checks": ["These are calculated by DFT in VASP, in HSE06, a dielectric-dependent PBE0, r²SCAN and PBEsol, all at HSE06's static structure, with no spin–orbit coupling. Even in the hybrids, a small isotropic part can be off by tens of per cent or more for that reason, as each record's tests on radicals show. Each cell has one k-point. For the same spin density a coupling goes as 1/S. Against measured couplings, HSE06's median error in size was 7% for nuclei other than transition-metal guests' own, which passed our check, and 39% for those, which missed it: d³ and d⁵ ions were too small, and the d⁷ and d⁸ ions of Co, Ni and Cu too large."], "members": [{"member": "Ag_Zn, S = 1/2", "HSE06": -6.74, "DD-PBE0": -6.68, "r²SCAN": -7.89, "PBEsol": -5.96}, {"member": "Cu_Zn, S = 1/2", "note": "the PAW file's error in its metal's a is large", "HSE06": -1.98, "DD-PBE0": -2.01, "r²SCAN": -3.28, "PBEsol": -3.16}, {"member": "N_O, S = 1/2", "note": "The a of Zn is rough here, as it leaves out the core's polarisation. VASP's term for that is 15% of it in PBEsol.", "HSE06": -35.8, "DD-PBE0": -36.6, "r²SCAN": -43.8, "PBEsol": -25.0}, {"member": "v_Zn, S = 1", "HSE06": -11.8, "DD-PBE0": -12.0, "r²SCAN": -13.1, "PBEsol": -10.2}], "agreement": {"margin": 1.0, "all methods": {"on_each_member's_sign": {"agree": 4, "disagree": 0}, "on_each_pair's_order": {"agree": 6, "disagree": 0}}, "DD-PBE0 against HSE06": {"on_each_member's_sign": {"agree": 4, "disagree": 0}, "on_each_pair's_order": {"agree": 6, "disagree": 0}, "mean_difference": -0.243, "mean_absolute_difference_as_percent_of_the_mean_size": 1.9, "mean_absolute_difference_in_changes_between_members_as_percent_of_their_mean_size": 2.6}, "r²SCAN against HSE06": {"on_each_member's_sign": {"agree": 4, "disagree": 0}, "on_each_pair's_order": {"agree": 6, "disagree": 0}, "mean_difference": -2.94, "mean_absolute_difference_as_percent_of_the_mean_size": 20.9, "mean_absolute_difference_in_changes_between_members_as_percent_of_their_mean_size": 19.3}, "PBEsol against HSE06": {"on_each_member's_sign": {"agree": 4, "disagree": 0}, "on_each_pair's_order": {"agree": 6, "disagree": 0}, "mean_difference": 3.0, "mean_absolute_difference_as_percent_of_the_mean_size": 25.5, "mean_absolute_difference_in_changes_between_members_as_percent_of_their_mean_size": 34.5}}}]}